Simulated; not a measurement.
{"subject": "Diffusion of F as an interstitial along the (211) twin boundary of CuAl2 (θ phase)", "series": ["Interstitials diffusing along the (211) twin boundary of CuAl2 (θ phase), in which the moving element changes", "Diffusion of F as an interstitial along grain boundaries of CuAl2 (θ phase), in which the boundary changes"], "method": "Plane-wave PAW r²SCAN, at a cutoff of 570 eV, with no spin–orbit coupling, zero-point energy, tunnelling or entropy. The periodic cell has 144 sites and one defect, 8.4 Å from its images. Its size is fixed, as are the atoms at its second boundary, 14.1 Å away. The perfect crystal's cell has 96 sites, and meshes that are about as dense. A learned potential proposed the defect's forms and the hops between them, some of several atoms at once, within about 4.5 Å of the boundary. An optimiser of ours then relaxed on r²SCAN's forces the forms that might be lowest, and the forms and saddles of the lowest routes, aiming at 0.03 eV/Å, on 5 k-points and with a Gaussian smearing of 0.25 eV. Those runs had no spin. Hops in which atoms pass from site to site in a ring round the cell, or that take an antisite about half its width from the rest of the defect, were left out. Each relaxed hop was traced from end to end, in steps that move no atom by more than about 1 Å, so a short one may have no points but its ends and its top. No frequencies were calculated. Each energy is a single point on 27 k-points, with a search for lower electronic states, extrapolated from a smearing of 0.15 eV. There the program solves a few k-points and interpolates to the rest, and the search's trials take a coarser mesh. The other methods are such single points on r²SCAN's deciding structures, on 27 k-points, scaled to their own volume of CuAl2: PBEsol (510 eV, lengths × 1.0011) and RPBE (510 eV, lengths × 1.0199). Lengths, charges and moments are r²SCAN's. A route is a chain of hops that carries F on without end, at least partly along the named direction, and its migration barrier is its highest point over that defect's lowest form. Each migration barrier counts from the lowest state in its own cell, so where the boundary binds the mover it can have a higher one than the crystal and still carry more.", "known_errors": "In random cases without a gap, a second search, twice as hard and on another potential, changed the easiest direction's value by 0.03 eV on average (2% of the mean value), and by over 0.1 eV in 4 of 32, and the other direction's by 0.02 eV on average (1% of the mean value), and by over 0.1 eV in 3 of 32. In tests, mostly of metals' grain boundaries, a new search in a cell of about twice the area changed the easiest direction's value by 0.15 eV on average (8% of the mean value), and by over 0.1 eV in 7 of 12, and the other direction's by 0.13 eV on average (6% of the mean value), and by over 0.1 eV in 3 of 11. One ordered boundary or interface at 0 K isn't a real one, which is more disordered and has many routes.", "lab_check": "Too few measurements could be compared to pass or fail our migration barriers in conducting compounds. The mean error of r²SCAN was 1.56 eV for 3 loosely measured activation energies of guests in films of TiN (205% of their size, with all of ours too high). Such measurements disagree widely, and a film may have open gaps between its grains.", "clean_boundary": {"method": "r²SCAN", "crystal": "θ phase", "disorientation_deg": 68.16, "energy_J_m2": 0.283, "excess_volume_A": -0.0, "work_of_separation_J_m2": 2.2, "roomiest_hole_radius_A": 2.11, "roomiest_hole_radius_in_the_bulk_A": 1.85, "repeat_in_coincidence_cells": 1, "found_by": "A search of 873 trials on interatomic potentials, ranked by the learned PET-MAD, varied the grains' slide, the boundary's number of atoms and its repeat, at the crystal's composition. r²SCAN relaxed the lowest candidates, and this is the lowest of those that ended soundly, or the simplest that ties with it."}, "in_the_perfect_crystal": [{"defect": "F as an interstitial", "searched": {"PET-MAD": {"starts": 27, "forms": 2, "paths": 20}, "r²SCAN": {"forms": 1, "paths": 1}}, "forms": [{"form": "A", "F": {"neighbours_A": {"Al": [1.77, 1.77]}, "next_atom_beyond_those_A": 2.86, "Voronoi_volume_A3": 12.7, "Bader_charge_e": -1.06}, "over_the_lowest_form_eV": {"r²SCAN": 0.0}}], "main_hops": [{"hop": 1, "between_forms": ["A", "A"], "atoms_that_move_A": [["F", 2.4]], "F_at_the_top": {"neighbours_A": {"Al": [2.09, 2.1, 2.1, 2.11]}, "next_atom_beyond_those_A": 3.04, "Voronoi_volume_A3": 12.7}, "top_over_its_two_ends_eV": {"r²SCAN": [0.26, 0.26]}, "top_over_the_lowest_form_eV": {"r²SCAN": 0.26}}], "lowest_route_in_any_direction": {"hops_in_a_repeat": 2, "repeat_A": 4.8, "highest_hop": 1, "migration_barrier_eV": {"r²SCAN": 0.26, "PBEsol": 0.24, "RPBE": 0.27}}}], "at_the_boundary": [{"defect": "F as an interstitial", "searched": {"PET-MAD": {"starts": 224, "forms": 26, "paths": 103}, "r²SCAN": {"forms": 3, "paths": 4, "further_tops_looked_at": 4}}, "forms": [{"form": "A", "F": {"height_A": 0.39, "neighbours_A": {"Al": [1.89, 1.91, 2.11]}, "next_atom_beyond_those_A": 2.85, "Voronoi_volume_A3": 13.6}, "over_the_lowest_form_eV": {"r²SCAN": 0.0}}, {"form": "B", "F": {"height_A": 0.28, "neighbours_A": {"Al": [1.87, 1.94, 1.98]}, "next_atom_beyond_those_A": 2.69, "Voronoi_volume_A3": 12.2}, "over_the_lowest_form_eV": {"r²SCAN": 0.8}}], "main_hops": [{"hop": 1, "between_forms": ["B", "A"], "atoms_that_move_A": [["F", 2.17]], "F_at_the_top": {"height_A": 0.2, "neighbours_A": {"Al": [1.82, 2.18, 2.2]}, "next_atom_beyond_those_A": 2.52, "Voronoi_volume_A3": 12.6}, "top_over_its_two_ends_eV": {"r²SCAN": [0.4, 1.2]}, "top_over_the_lowest_form_eV": {"r²SCAN": 1.2}}, {"hop": 2, "between_forms": ["A", "B"], "atoms_that_move_A": [["F", 2.79]], "F_at_the_top": {"height_A": 0.13, "neighbours_A": {"Al": [1.86, 1.9]}, "next_atom_beyond_those_A": 2.42, "Voronoi_volume_A3": 13.1}, "top_over_its_two_ends_eV": {"r²SCAN": [1.54, 0.73]}, "top_over_the_lowest_form_eV": {"r²SCAN": 1.54}}], "lowest_route_along_[01-1]": {"hops_in_a_repeat": 2, "repeat_A": {"[01-1]": 0.84, "normal to [01-1]": 4.8}, "highest_hop": 2, "migration_barrier_eV": {"r²SCAN": 1.54, "PBEsol": 1.35, "RPBE": 1.28}}, "lowest_route_along_the_normal_to_[01-1]": {"hops_in_a_repeat": 2, "repeat_A": {"[01-1]": 0.84, "normal to [01-1]": 4.8}, "highest_hop": 2, "migration_barrier_eV": {"r²SCAN": 1.54, "PBEsol": 1.35, "RPBE": 1.28}}}], "result": {"in the perfect crystal": {"migration_barrier_eV": {"r²SCAN": 0.26, "PBEsol": 0.24, "RPBE": 0.27}}, "along [01-1]": {"migration_barrier_eV": {"r²SCAN": 1.54, "PBEsol": 1.35, "RPBE": 1.28}}, "along the normal to [01-1]": {"migration_barrier_eV": {"r²SCAN": 1.54, "PBEsol": 1.35, "RPBE": 1.28}}, "segregation_energy_eV_negative_if_bound": {"r²SCAN": -0.47, "PBEsol": -0.42, "RPBE": -0.38}, "easiest_top_over_the_lowest_state_in_the_perfect_crystal_eV": {"r²SCAN": 1.07, "PBEsol": 0.93, "RPBE": 0.9}, "easiest_direction_less_the_perfect_crystal_eV": {"r²SCAN": 1.28, "PBEsol": 1.11, "RPBE": 1.01}, "agreement": "The methods agree on the sign. In r²SCAN, PBEsol and RPBE the migration barrier is higher along the boundary. They span 0.27 eV, or 21% of the largest.", "with_the_segregation_energy_counted": {"about": "That difference plus the segregation energy is the change in the activation energy of the flux that this defect carries, while it's dilute and in equilibrium with the perfect crystal. A strongly bound one soon fills its sites, and then gains less. Another defect may carry more.", "easiest_direction_less_the_perfect_crystal_eV": {"r²SCAN": 0.81, "PBEsol": 0.69, "RPBE": 0.63}, "agreement": "The methods agree on the sign. In r²SCAN, PBEsol and RPBE that flux has a higher activation energy along the boundary. They span 0.18 eV, or 22% of the largest."}, "log10_rates": {"about": "The common logarithm of (kT/h) exp(−E/kT), per second, with that migration barrier as E. The prefactor is assumed, and entropies and correlation are left out, so it may be off by a few powers of ten. It's for a defect that is already there.", "at_100_C": {"easiest direction": {"r²SCAN": -7.9, "PBEsol": -5.3, "RPBE": -4.4, "spread": 3.5}, "perfect crystal": {"r²SCAN": 9.4, "PBEsol": 9.6, "RPBE": 9.2, "spread": 0.4}}, "at_400_C": {"easiest direction": {"r²SCAN": 1.6, "PBEsol": 3.0, "RPBE": 3.6, "spread": 2.0}, "perfect crystal": {"r²SCAN": 11.2, "PBEsol": 11.4, "RPBE": 11.1, "spread": 0.3}}}}, "structures": {"of": "F as an interstitial, at the boundary, relaxed in r²SCAN", "cell_A": [[6.8402, -4.8015, 0.0], [1.689, 9.603, 0.0], [0.0, 0.0, 28.1067]], "boundary_at_z_A": 14.05, "symbols": "Cu Al Al Al Al Cu Cu Al Al Al Al Cu Cu Al Al Al Al Cu Cu Al Al Al Al Cu Cu Al Al Al Al Cu Cu Al Al Al Al Cu Cu Al Al Al Al Cu Cu Al Al Al Al Cu Cu Al Al Al Al Cu Cu Al Al Al Al Cu Cu Al Al Al Al Cu Cu Al Al Al Al Cu Cu Al Al Al Al Cu Cu Al Al Al Al Cu Cu Al Al Al Al Cu Cu Al Al Al Al Cu Cu Al Al Al Al Cu Cu Al Al Al Al Cu Cu Al Al Al Al Cu Cu Al Al Al Al Cu Cu Al Al Al Al Cu Cu Al Al Al Al Cu Cu Al Al Al Al Cu Cu Al Al Al Al Cu F", "lowest_form_A": [[1.46, 2.08, 0.71], [5.3, 4.05, 1.02], [6.82, 1.18, 1.32], [2.38, 4.43, 1.5], [3.8, 1.88, 1.7], [7.63, 3.55, 1.82], [1.59, 2.34, 26.37], [5.43, 0.67, 26.75], [0.71, 0.08, 27.03], [3.82, 3.08, 27.09], [7.02, 2.82, 27.39], [3.09, 0.71, 27.65], [2.31, 6.88, 0.71], [6.14, 8.85, 1.02], [7.67, 5.98, 1.32], [3.22, 9.23, 1.5], [4.64, 6.68, 1.7], [8.48, 8.35, 1.82], [2.43, 7.14, 26.37], [6.27, 5.47, 26.75], [1.55, 4.88, 27.03], [4.67, 7.88, 27.09], [7.87, 7.62, 27.39], [3.93, 5.51, 27.65], [5.32, 0.29, 3.05], [1.45, 2.05, 3.26], [3.85, 4.22, 3.67], [6.15, 2.61, 3.7], [8.48, 4.71, 4.0], [3.8, 1.75, 4.23], [2.29, 3.21, 5.39], [5.29, 0.22, 5.6], [7.64, 2.36, 5.92], [2.31, 0.74, 6.06], [4.64, 2.9, 6.34], [8.48, 4.69, 6.55], [6.13, 1.36, 7.71], [2.28, 3.14, 7.94], [3.79, 0.5, 8.29], [6.97, 3.69, 8.33], [0.8, 1.01, 8.69], [4.62, 2.84, 8.88], [3.13, 4.28, 10.09], [6.1, 1.32, 10.23], [0.79, 3.4, 10.52], [3.17, 1.81, 10.75], [5.51, 4.02, 10.96], [0.81, 0.95, 11.26], [6.91, 2.49, 12.28], [3.32, 4.46, 12.56], [7.75, 4.72, 12.9], [4.64, 1.77, 13.04], [1.32, 1.75, 13.49], [5.45, 4.11, 13.62], [7.07, 2.73, 14.76], [3.23, 0.72, 15.11], [1.5, 3.62, 15.65], [6.13, 0.39, 15.47], [4.74, 2.93, 15.77], [0.89, 1.24, 15.93], [3.21, 4.5, 17.12], [7.07, 2.75, 17.33], [4.71, 0.57, 17.72], [2.4, 2.17, 17.82], [0.04, 0.07, 18.09], [4.73, 3.04, 18.31], [6.24, 1.59, 19.48], [3.23, 4.58, 19.68], [0.9, 2.44, 20.02], [6.23, 4.06, 20.13], [3.89, 1.9, 20.43], [0.05, 0.11, 20.64], [2.4, 3.45, 21.81], [6.25, 1.67, 22.03], [4.74, 4.3, 22.37], [1.57, 1.12, 22.42], [7.74, 3.8, 22.77], [3.91, 1.97, 22.98], [5.4, 0.53, 24.18], [2.42, 3.5, 24.33], [7.74, 1.41, 24.61], [5.37, 3.01, 24.82], [3.07, 0.8, 25.1], [7.75, 3.89, 25.32], [6.17, 5.09, 3.05], [2.3, 6.85, 3.26], [4.69, 9.03, 3.67], [7.0, 7.41, 3.7], [9.32, 9.51, 4.0], [4.65, 6.55, 4.23], [3.13, 8.01, 5.4], [6.14, 5.02, 5.6], [8.48, 7.17, 5.92], [3.15, 5.54, 6.05], [5.49, 7.7, 6.34], [9.33, 9.49, 6.55], [6.98, 6.16, 7.71], [3.13, 7.94, 7.95], [4.63, 5.3, 8.27], [7.81, 8.49, 8.34], [1.64, 5.82, 8.68], [5.47, 7.63, 8.88], [3.97, 9.08, 10.09], [6.99, 6.13, 10.25], [1.64, 8.22, 10.53], [4.0, 6.62, 10.7], [6.28, 8.79, 11.0], [1.61, 5.74, 11.23], [7.79, 7.28, 12.32], [3.94, 8.91, 12.66], [8.39, 9.65, 12.72], [5.53, 6.52, 13.0], [2.29, 6.82, 13.34], [6.24, 8.87, 13.6], [7.86, 7.51, 14.8], [4.08, 5.6, 15.11], [2.54, 8.42, 15.41], [6.99, 5.17, 15.54], [5.56, 7.72, 15.78], [1.73, 6.05, 15.89], [4.05, 9.3, 17.15], [7.89, 7.55, 17.36], [5.53, 5.37, 17.75], [3.21, 6.98, 17.78], [0.88, 4.9, 18.11], [5.57, 7.85, 18.33], [7.08, 6.39, 19.48], [4.08, 9.38, 19.7], [1.74, 7.24, 20.01], [7.07, 8.86, 20.13], [4.73, 6.69, 20.43], [0.89, 4.91, 20.64], [3.24, 8.24, 21.81], [7.09, 6.47, 22.03], [5.59, 9.11, 22.37], [2.41, 5.92, 22.42], [8.58, 8.6, 22.77], [4.75, 6.77, 22.97], [6.24, 5.34, 24.18], [3.26, 8.3, 24.33], [8.58, 6.21, 24.61], [6.21, 7.81, 24.82], [3.91, 5.6, 25.1], [8.59, 8.69, 25.32], [2.16, 3.45, 13.66]], "top_of_the_easiest_route_A": [[1.46, 2.08, 0.71], [5.3, 4.05, 1.02], [6.82, 1.18, 1.32], [2.38, 4.43, 1.5], [3.8, 1.88, 1.7], [7.63, 3.55, 1.82], [1.59, 2.34, 26.37], [5.43, 0.67, 26.75], [0.71, 0.08, 27.03], [3.82, 3.08, 27.09], [7.02, 2.82, 27.39], [3.09, 0.71, 27.65], [2.31, 6.88, 0.71], [6.14, 8.85, 1.02], [7.67, 5.98, 1.32], [3.22, 9.23, 1.5], [4.64, 6.68, 1.7], [8.48, 8.35, 1.82], [2.43, 7.14, 26.37], [6.27, 5.47, 26.75], [1.55, 4.88, 27.03], [4.67, 7.88, 27.09], [7.87, 7.62, 27.39], [3.93, 5.51, 27.65], [5.32, 0.29, 3.05], [1.45, 2.04, 3.25], [3.85, 4.22, 3.67], [6.15, 2.61, 3.7], [8.48, 4.7, 4.0], [3.8, 1.74, 4.23], [2.29, 3.19, 5.39], [5.29, 0.2, 5.59], [7.65, 2.35, 5.91], [2.32, 0.73, 6.05], [4.66, 2.89, 6.32], [8.49, 4.68, 6.54], [6.14, 1.34, 7.69], [2.29, 3.12, 7.93], [3.8, 0.48, 8.28], [6.98, 3.66, 8.33], [0.8, 0.99, 8.7], [4.64, 2.82, 8.85], [3.14, 4.28, 10.02], [6.15, 1.28, 10.2], [0.8, 3.38, 10.53], [3.14, 1.8, 10.66], [5.52, 3.97, 10.95], [0.83, 0.94, 11.29], [6.99, 2.43, 12.28], [3.24, 4.36, 12.5], [7.7, 4.71, 12.85], [4.8, 1.6, 12.72], [1.21, 1.77, 13.55], [5.41, 4.02, 13.56], [7.15, 2.82, 14.74], [3.28, 0.59, 15.14], [1.37, 3.7, 15.72], [6.04, 0.55, 15.45], [4.95, 3.14, 15.9], [0.83, 1.26, 16.02], [3.19, 4.52, 17.12], [7.15, 2.79, 17.4], [4.68, 0.61, 17.75], [2.38, 2.2, 17.83], [0.05, 0.1, 18.13], [4.72, 3.08, 18.35], [6.23, 1.61, 19.49], [3.22, 4.6, 19.68], [0.9, 2.45, 20.03], [6.23, 4.08, 20.15], [3.88, 1.92, 20.44], [0.05, 0.13, 20.66], [2.4, 3.46, 21.82], [6.25, 1.69, 22.04], [4.74, 4.31, 22.38], [1.57, 1.13, 22.43], [7.74, 3.81, 22.78], [3.9, 1.98, 22.98], [5.4, 0.54, 24.18], [2.41, 3.51, 24.34], [7.74, 1.42, 24.62], [5.37, 3.01, 24.83], [3.07, 0.81, 25.1], [7.75, 3.9, 25.32], [6.17, 5.09, 3.05], [2.3, 6.85, 3.26], [4.7, 9.02, 3.66], [7.0, 7.41, 3.7], [9.32, 9.5, 3.99], [4.65, 6.55, 4.23], [3.14, 8.01, 5.39], [6.15, 5.01, 5.6], [8.48, 7.15, 5.91], [3.15, 5.54, 6.03], [5.5, 7.69, 6.34], [9.33, 9.47, 6.54], [7.0, 6.15, 7.72], [3.14, 7.94, 7.93], [4.65, 5.29, 8.24], [7.82, 8.47, 8.33], [1.66, 5.81, 8.63], [5.48, 7.61, 8.88], [3.97, 9.05, 10.09], [6.98, 6.1, 10.25], [1.66, 8.2, 10.52], [4.01, 6.59, 10.71], [6.31, 8.8, 10.99], [1.62, 5.71, 11.18], [7.75, 7.28, 12.31], [3.95, 8.91, 12.67], [8.86, 9.41, 13.07], [5.52, 6.51, 13.02], [2.37, 6.82, 13.3], [6.31, 8.91, 13.57], [7.84, 7.54, 14.82], [4.0, 5.51, 15.02], [2.61, 8.5, 15.31], [7.01, 5.19, 15.54], [5.52, 7.62, 15.78], [1.73, 6.11, 15.88], [4.04, 9.32, 17.16], [7.87, 7.59, 17.4], [5.52, 5.39, 17.76], [3.2, 7.01, 17.78], [0.87, 4.94, 18.12], [5.56, 7.86, 18.32], [7.07, 6.4, 19.51], [4.08, 9.39, 19.71], [1.74, 7.26, 20.03], [7.07, 8.88, 20.14], [4.72, 6.7, 20.44], [0.89, 4.93, 20.66], [3.25, 8.26, 21.82], [7.09, 6.48, 22.05], [5.59, 9.12, 22.38], [2.42, 5.93, 22.43], [8.58, 8.61, 22.78], [4.75, 6.78, 22.98], [6.24, 5.34, 24.18], [3.26, 8.31, 24.34], [8.58, 6.22, 24.62], [6.22, 7.82, 24.83], [3.91, 5.61, 25.1], [8.59, 8.7, 25.32], [2.96, 2.15, 14.18]]}, "run_times": ["search for forms and paths on the learned potential PET-MAD (145 atoms): 2,188 s on 16 vCPUs (AMD EPYC).", "r²SCAN relaxations of forms, paths and saddles in the DFT code, 7 runs (145 atoms): 12 to 65 s each on one H100.", "force constants on the learned potential PET-MAD, from which DFT's optimiser starts, 4 runs (145 atoms): 47 to 110 s each on 8 vCPUs (AMD EPYC, Intel Xeon).", "search for forms and paths on the learned potential PET-MAD, 9 runs (97 to 145 atoms): 2 to 777 s each on 8 vCPUs (AMD EPYC, Intel Xeon).", "r²SCAN single point, with a search for lower electronic states, in the DFT code, 4 runs (145 atoms): 42 to 47 s each on one H100.", "PBEsol stresses of the perfect crystal, for its lattice, in the DFT code (6 atoms): 51 s on 16 vCPUs (AMD EPYC).", "PBEsol single point, with a search for lower electronic states, in the DFT code, 2 runs (145 atoms): 21 to 26 s each on one H100.", "RPBE stresses of the perfect crystal, for its lattice, in the DFT code (6 atoms): 49 s on 16 vCPUs (AMD EPYC).", "RPBE single point, with a search for lower electronic states, in the DFT code, 2 runs (145 atoms): 22 to 24 s each on one H100.", "r²SCAN single point, with a search for lower electronic states, in the DFT code (144 atoms): 886 s on 16 vCPUs (AMD EPYC 9755).", "PBEsol single point, with a search for lower electronic states, in the DFT code (144 atoms): 18 s on one H200.", "RPBE single point, with a search for lower electronic states, in the DFT code (144 atoms): 19 s on one H200.", "r²SCAN relaxations of forms, paths and saddles in the DFT code, 2 runs (97 atoms): 258 to 275 s each on 8 vCPUs (AMD EPYC 9755).", "r²SCAN single point, with a search for lower electronic states, in the DFT code, 3 runs (96 to 97 atoms): 654 to 706 s each on 8 vCPUs (AMD EPYC, AMD EPYC 9755).", "PBEsol single point, with a search for lower electronic states, in the DFT code, 3 runs (96 to 97 atoms): 245 to 347 s each on 8 vCPUs (AMD EPYC 9755, Intel Xeon).", "RPBE single point, with a search for lower electronic states, in the DFT code, 3 runs (96 to 97 atoms): 241 to 378 s each on 8 vCPUs (AMD EPYC 9755, Intel Xeon)."]}